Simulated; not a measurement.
{"property": "nucleation of a metal on a surface: a small cluster, flat against heaped", "metal": "Sb", "atoms": 5, "substrate": "bare Ge(100), with buckled dimers (p(2×2))", "series": ["Sb clusters on bare Ge(100), with buckled dimers (p(2×2)), by the number of atoms", "Clusters of 5 atoms on bare Ge(100), with buckled dimers (p(2×2)), by the metal", "Clusters of 5 Sb atoms, by the substrate"], "slab": "The slab was cut from the bulk crystal, with 7 atomic layers and an H-capped back. The lowest 2 layers and their H are held. Its cell has 72 atoms. The p(2×2) buckling stands in for the real face's closely related c(4×2).", "method": "Plane-wave PAW DFT, with a dipole correction, a 2×2 k-mesh shifted off Γ and 0.03 eV of Gaussian smearing, from which the energies are extrapolated to none. r²SCAN+rVV10 (cutoff 510 eV) chose the structures. PBEsol (510 eV) and rev-vdW-DF2 (510 eV) relaxed those again wherever they give a value, with no wider search. All are on r²SCAN+rVV10's lattice. In the DFT code each final energy had a search for lower electronic states with collinear spins, which doesn't try every magnetic order. There is no spin–orbit, zero-point or thermal term, and no vibrations were calculated. The free atom is in each method's lowest state, which needn't be the real atom's.", "search": "The learned potentials PET-MAD-S v1.6.0 and PET-OMat-S v1.0.0 (with D3) and a third one relaxed 510 random, grown and altered starts, and any that split or came within 4.3 Å of its periodic image was dropped. r²SCAN+rVV10 at 450 eV on a 1×1 k-mesh shifted off Γ began to relax 26 of their low structures, and went on with 5, of which 2 had the full settings. A potential also chose some of the relaxations' steps, but every structure here ends on DFT's own forces (at most 0.06 eV/Å, or 0.08 in the other relaxed methods).", "definitions": "A cluster is heaped if an atom sits on top of others, or stands over 1.2 Å above one and clearly further from the slab, so an upright one counts. Any other is called flat, and can be tilted, puckered or even three-dimensional. Either may be a saddle. One under which a bond of the slab has parted counts apart, as reacted. Reactions, alloying and defects weren't searched for. But for their difference, the energies are of the lower of flat and heaped, and a positive binding is a gain.", "known_errors": "This method missed our own marks against measurements. In r²SCAN+rVV10, dimers' binding on metals had a median error of 47% (0.09 eV; always guessing the measured median gives 34%), too strong in 6 of 14, with the right sign in 10 of 11 changes over 0.1 eV. Lone atoms' binding, nearly all on metals, had a median error of 26% (0.53 eV; always guessing the measured median gives 15%), too strong in 21 of 26, with the right sign in 48 of 62 changes over 0.1 eV. Whether the flat cluster of six is the lower gave the observed wetting in 50 of 59 pairs, and wrongly said 'wets' in 9 and 'does not wet' in 0, while guessing that metals alone are wetted gets 50. No nitride, silica or passivated face was among these. A search of twice the effort from another seed, on 25 random pairs of this sort, ended over 0.1 eV lower for 8 of 129 structures and as much higher for 1 (by at most 1.2 eV, or 11% of that one's binding against free atoms). It found 6 forms that the first hadn't, and missed 3. With a denser mesh (and a metal one layer thicker) or a wider sheet, the binding per atom of 12 clusters of four against free atoms moved by at most 0.09 eV (2%). Heaped less flat moved by at most 0.11 eV (10% of its mean size), but for one case whose new search missed the lowest heap, by 2.0 eV.", "doubts": ["Some of these results are doubtful; see the notes after them."], "energies_eV": {"heaped less flat, for the whole cluster (positive if flat is lower)": {"r²SCAN+rVV10": 0.12, "PBEsol": 0.15, "rev-vdW-DF2": 0.13}, "binding per atom, against lone adatoms": {"r²SCAN+rVV10": 0.46, "PBEsol": 0.44, "rev-vdW-DF2": 0.31}, "binding of the last atom, against a lone adatom": {"r²SCAN+rVV10": -0.03, "PBEsol": -0.1, "rev-vdW-DF2": -0.12}, "binding per atom, against free atoms": {"r²SCAN+rVV10": 3.1, "PBEsol": 3.29, "rev-vdW-DF2": 3.11}, "binding against two clusters, of 3 and 2 atoms": {"r²SCAN+rVV10": -0.18, "PBEsol": -0.21, "rev-vdW-DF2": 0.11}}, "agreement_on_the_sign": {"heaped less flat, for the whole cluster (positive if flat is lower)": "all 3 methods agree", "binding per atom, against lone adatoms": "all 3 methods agree"}, "structures_in_r²SCAN+rVV10": {"surface_cell_ang": [[11.31, 0.0], [0.0, 11.31]], "flat": {"shape": "planar", "raised_atoms": 0, "distances_between_neighbours_ang": [2.81, 2.86, 2.9, 2.94], "each_atom's_nearest_in_the_slab_ang": ["Ge 2.64", "Ge 2.62", "Ge 2.70", "Ge 2.70", "Ge 2.75, Ge 2.79"], "heights_over_the_clean_slab's_highest_atom_but_H_ang": [1.93, 1.73, 1.96, 2.14, 1.74], "largest_move_of_a_slab_atom_but_H_ang": 0.66, "bader_charge_e": 0.18, "atoms'_Hirshfeld_moments_muB": [-0.1, -0.7, 0.0, 0.0, 0.0], "moment_of_the_cell_muB": -1.0, "highest_filled_and_lowest_empty_level_on_the_mesh_from_the_vacuum_eV": [-5.02, -4.35], "binding_within_the_cluster_lifted_off_and_frozen_eV": 7.68, "binding_of_that_frozen_cluster_to_the_slab_eV": 7.81, "distance_to_its_periodic_image_ang": 6.7, "atoms_from_its_middle_ang": ["Sb 1.26 1.01 0.03", "Sb -2.94 0.71 -0.17", "Sb -1.08 2.80 0.06", "Sb 0.11 -1.60 0.24", "Sb 2.66 -2.92 -0.16"], "nearest_slab_atoms_ang": ["Ge -4.33 1.48 -2.26", "Ge 2.13 0.53 -2.41", "Ge -0.46 -2.28 -2.30", "Ge -1.52 4.12 -2.26", "Ge 1.35 -4.02 -2.31", "Ge 3.77 -1.38 -2.21"]}, "heaped": {"shape": "three-dimensional", "raised_atoms": 1, "distances_between_neighbours_ang": [2.81, 2.81, 2.87, 2.87, 2.87], "each_atom's_nearest_in_the_slab_ang": ["Ge 2.64", "Ge 2.63", "Ge 2.68", "Ge 3.99", "Ge 2.69"], "heights_over_the_clean_slab's_highest_atom_but_H_ang": [1.98, 1.97, 2.19, 3.3, 2.17], "largest_move_of_a_slab_atom_but_H_ang": 0.48, "bader_charge_e": 0.1, "atoms'_Hirshfeld_moments_muB": [0.0, 0.0, 0.0, 0.8, 0.0], "moment_of_the_cell_muB": 1.0, "highest_filled_and_lowest_empty_level_on_the_mesh_from_the_vacuum_eV": [-5.02, -4.3], "binding_within_the_cluster_lifted_off_and_frozen_eV": 8.98, "binding_of_that_frozen_cluster_to_the_slab_eV": 6.38, "distance_to_its_periodic_image_ang": 6.8, "atoms_from_its_middle_ang": ["Sb -2.17 0.94 -0.34", "Sb 0.93 -2.16 -0.35", "Sb 0.32 2.35 -0.13", "Sb -1.44 -1.43 0.98", "Sb 2.35 0.31 -0.15"], "nearest_slab_atoms_ang": ["Ge -0.09 -1.81 -2.75", "Ge -1.91 -0.06 -2.77", "Ge 0.88 2.60 -2.74", "Ge 2.68 0.87 -2.77"]}}, "lone_adatom": {"binding_against_the_free_atom_eV": {"r²SCAN+rVV10": 2.64, "PBEsol": 2.85, "rev-vdW-DF2": 2.79}, "in_r²SCAN+rVV10": {"each_atom's_nearest_in_the_slab_ang": ["Ge 2.64, Ge 2.69, Ge 2.70"], "heights_over_the_clean_slab's_highest_atom_but_H_ang": [0.71], "largest_move_of_a_slab_atom_but_H_ang": 0.59, "bader_charge_e": 0.09, "atoms'_Hirshfeld_moments_muB": [0.0], "moment_of_the_cell_muB": 1.0, "highest_filled_and_lowest_empty_level_on_the_mesh_from_the_vacuum_eV": [-4.85, -4.42]}}, "free_atom's_unpaired_electrons": {"r²SCAN+rVV10": 3.0, "PBEsol": 3.0, "rev-vdW-DF2": 3.0, "HSE06+D3(BJ)": 3.0}, "clean_slab_in_r²SCAN+rVV10": {"band_edges_from_the_vacuum_on_a_2x2_mesh_through_Gamma_eV": [-4.95, -4.65]}, "other_runs": "Those of the lone adatom, the clean slab and the other references are in this pair's record of two atoms, and each smaller cluster's in its own.", "notes_on_the_results": {"doubts": ["Under the lone adatom, a slab atom over 4.5 Å away moved by 0.5 Å, so its energy may include a change of the surface itself.", "Under the flat cluster, a slab atom over 4.5 Å away moved by 0.6 Å, so its energy may include a change of the surface itself.", "The lone adatom is only metastable. A separate search found one that stretches or opens a bond of the surface, and is more strongly bound by 0.26 eV in r²SCAN+rVV10 (9% of its binding)."]}, "run_times": ["relaxations with a learned potential, and not DFT, 5 runs (77 atoms): 1 to 12 s each on one shared H100.", "search for a cluster's structures on the learned potential PET-MAD-S v1.6.0 (77 atoms): 704 s on 8 vCPUs (AMD EPYC).", "search for a cluster's structures on the learned potential PET-OMat-S v1.0.0 (77 atoms): 380 s on 8 vCPUs (AMD EPYC).", "r²SCAN+rVV10 points of a first look at a cluster, in the DFT code, 9 runs (77 atoms): 119 to 331 s each on 8 vCPUs (AMD EPYC, AMD EPYC 9755, Intel Xeon).", "r²SCAN+rVV10 points of a first look at a cluster (first steps chosen on PET-OMat-S v1.0.0, corrected to them), in the DFT code, 9 runs (77 atoms): 139 to 343 s each on 8 vCPUs (AMD EPYC, AMD EPYC 9755, Intel Xeon).", "r²SCAN+rVV10 points of a first look at a cluster (first steps chosen on PET-MAD-S v1.6.0, corrected to them), in the DFT code, 8 runs (77 atoms): 105 to 447 s each on 8 vCPUs (AMD EPYC, AMD EPYC 9755, Intel Xeon).", "r²SCAN+rVV10 points that relax a cluster (first steps chosen on PET-MAD-S v1.6.0, corrected to them), in the DFT code, 3 runs (77 atoms): 161 to 208 s each on 8 vCPUs (AMD EPYC, Intel Xeon).", "r²SCAN+rVV10 points that relax a cluster (first steps chosen on PET-OMat-S v1.0.0, corrected to them), in the DFT code, 2 runs (77 atoms): 131 to 196 s each on 8 vCPUs (AMD EPYC, Intel Xeon).", "r²SCAN+rVV10 points that relax a cluster, with the search for lower states (first steps chosen on PET-MAD-S v1.6.0, corrected to them), in the DFT code, 2 runs (77 atoms): 272 to 598 s each on 16 vCPUs (AMD EPYC, Intel Xeon).", "PBEsol points that relax a cluster, with the search for lower states (first steps chosen on PET-MAD-S v1.6.0, corrected to them), in the DFT code, 2 runs (77 atoms): 266 to 319 s each on 16 vCPUs (AMD EPYC, Intel Xeon).", "rev-vdW-DF2 points that relax a cluster, with the search for lower states (first steps chosen on PET-MAD-S v1.6.0, corrected to them), in the DFT code, 2 runs (77 atoms): 301 to 675 s each on 16 vCPUs (Intel Xeon).", "r²SCAN+rVV10 single points of a cluster lifted off its slab, with the search for lower states, in the DFT code, 2 runs (5 atoms): 318 to 393 s each on 8 vCPUs (Intel Xeon)."]}